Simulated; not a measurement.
{"series": "Diffusion of Al in place of Si, with one Si vacancy, along interfaces of TiSi2 (C54)", "what_changes": "the liner or cap", "about": "These values are gathered from the members' own records, and the series may have further members that aren't given here. A pair of members is compared in the methods that have both. The methods disagree on it if two put it in opposite orders, each by more than any stated margin, and it's otherwise too close to tell if one is within that margin. Signs are counted likewise. A percentage is null where the mean size is within the margin. Agreement between methods doesn't show that they're right.", "quantities": [{"quantity": "migration barrier in the easiest direction, in eV", "methods_and_checks": ["r²SCAN forms and saddles in the DFT code, from a learned potential's search, with the other methods as single points on those structures, scaled to their own lattices. They're at 0 K, with one defect in a small periodic cell. Each migration barrier counts from the lowest state in its own cell, so an interface that binds the mover can have a higher one than the crystal and still carry more. A migration barrier leaves out the cost of forming the defect. Antisites weren't sought beside a guest, while one of the host's own defects stands for any small group that was found with that atom less or more. Guests weren't tried inside the liner or cap. This sort missed its lab check, of activation energies along wires' interfaces. Differences between liners or caps were off by 0.39 eV, or 128% of their measured size. Real liners and caps are often amorphous, and ours are crystals."], "members": [{"member": "coherent interface of C54 TiSi2(001) with O-terminated α-quartz SiO2(0001)", "r²SCAN": 2.06, "PBEsol": 1.64, "RPBE": 1.91}, {"member": "coincidence interface of C54 TiSi2(001) with Si-terminated 3C-SiC(111)", "note": "The clean interface already has Ti on a site of the crystal's Si (0.8 Å from the plane) and Si on a site of the crystal's Ti (1.4 Å from the plane). Sites here are named by their atoms in the clean cell. So a guest or vacancy in such an atom's place is really on the other sublattice, and its binding includes that antisite's removal, while the other element in its place restores the crystal's order.", "r²SCAN": 2.18, "PBEsol": 2.1, "RPBE": 1.95}], "agreement": {"margin": 0.05, "all methods": {"on_each_member's_sign": {"agree": 2, "disagree": 0}, "on_each_pair's_order": {"agree": 0, "disagree": 0, "too_close_to_tell": 1}}, "PBEsol against r²SCAN": {"on_each_member's_sign": {"agree": 2, "disagree": 0}, "on_each_pair's_order": {"agree": 1, "disagree": 0}, "mean_difference": -0.25, "mean_absolute_difference_as_percent_of_the_mean_size": 11.8, "mean_absolute_difference_in_changes_between_members_as_percent_of_their_mean_size": 283.3}, "RPBE against r²SCAN": {"on_each_member's_sign": {"agree": 2, "disagree": 0}, "on_each_pair's_order": {"agree": 0, "disagree": 0, "too_close_to_tell": 1}, "mean_difference": -0.19, "mean_absolute_difference_as_percent_of_the_mean_size": 9.0, "mean_absolute_difference_in_changes_between_members_as_percent_of_their_mean_size": 66.7}}}, {"quantity": "segregation energy of the lowest state, in eV (negative where it's bound)", "methods_and_checks": ["r²SCAN forms and saddles in the DFT code, from a learned potential's search, with the other methods as single points on those structures, scaled to their own lattices. They're at 0 K, with one defect in a small periodic cell. Each migration barrier counts from the lowest state in its own cell, so an interface that binds the mover can have a higher one than the crystal and still carry more. A migration barrier leaves out the cost of forming the defect. Antisites weren't sought beside a guest, while one of the host's own defects stands for any small group that was found with that atom less or more. Guests weren't tried inside the liner or cap. This sort missed its lab check, of activation energies along wires' interfaces. Differences between liners or caps were off by 0.39 eV, or 128% of their measured size. Real liners and caps are often amorphous, and ours are crystals. "], "members": [{"member": "coherent interface of C54 TiSi2(001) with O-terminated α-quartz SiO2(0001)", "r²SCAN": -3.8, "PBEsol": -3.97, "RPBE": -3.71}, {"member": "coincidence interface of C54 TiSi2(001) with Si-terminated 3C-SiC(111)", "note": "The clean interface already has Ti on a site of the crystal's Si (0.8 Å from the plane) and Si on a site of the crystal's Ti (1.4 Å from the plane). Sites here are named by their atoms in the clean cell. So a guest or vacancy in such an atom's place is really on the other sublattice, and its binding includes that antisite's removal, while the other element in its place restores the crystal's order.", "r²SCAN": -2.79, "PBEsol": -2.7, "RPBE": -2.53}], "agreement": {"margin": 0.05, "all methods": {"on_each_member's_sign": {"agree": 2, "disagree": 0}, "on_each_pair's_order": {"agree": 1, "disagree": 0}}, "PBEsol against r²SCAN": {"on_each_member's_sign": {"agree": 2, "disagree": 0}, "on_each_pair's_order": {"agree": 1, "disagree": 0}, "mean_difference": -0.04, "mean_absolute_difference_as_percent_of_the_mean_size": 3.9, "mean_absolute_difference_in_changes_between_members_as_percent_of_their_mean_size": 25.7}, "RPBE against r²SCAN": {"on_each_member's_sign": {"agree": 2, "disagree": 0}, "on_each_pair's_order": {"agree": 1, "disagree": 0}, "mean_difference": 0.175, "mean_absolute_difference_as_percent_of_the_mean_size": 5.3, "mean_absolute_difference_in_changes_between_members_as_percent_of_their_mean_size": 16.8}}}, {"quantity": "migration barrier in the easiest direction less the perfect crystal's, in eV", "methods_and_checks": ["r²SCAN forms and saddles in the DFT code, from a learned potential's search, with the other methods as single points on those structures, scaled to their own lattices. They're at 0 K, with one defect in a small periodic cell. Each migration barrier counts from the lowest state in its own cell, so an interface that binds the mover can have a higher one than the crystal and still carry more. A migration barrier leaves out the cost of forming the defect. Antisites weren't sought beside a guest, while one of the host's own defects stands for any small group that was found with that atom less or more. Guests weren't tried inside the liner or cap. This sort missed its lab check, of activation energies along wires' interfaces. Differences between liners or caps were off by 0.39 eV, or 128% of their measured size. Real liners and caps are often amorphous, and ours are crystals."], "members": [{"member": "coherent interface of C54 TiSi2(001) with O-terminated α-quartz SiO2(0001)", "r²SCAN": 1.3, "PBEsol": 0.84, "RPBE": 1.19}, {"member": "coincidence interface of C54 TiSi2(001) with Si-terminated 3C-SiC(111)", "note": "The clean interface already has Ti on a site of the crystal's Si (0.8 Å from the plane) and Si on a site of the crystal's Ti (1.4 Å from the plane). Sites here are named by their atoms in the clean cell. So a guest or vacancy in such an atom's place is really on the other sublattice, and its binding includes that antisite's removal, while the other element in its place restores the crystal's order.", "r²SCAN": 1.41, "PBEsol": 1.3, "RPBE": 1.23}], "agreement": {"margin": 0.05, "all methods": {"on_each_member's_sign": {"agree": 2, "disagree": 0}, "on_each_pair's_order": {"agree": 0, "disagree": 0, "too_close_to_tell": 1}}, "PBEsol against r²SCAN": {"on_each_member's_sign": {"agree": 2, "disagree": 0}, "on_each_pair's_order": {"agree": 1, "disagree": 0}, "mean_difference": -0.285, "mean_absolute_difference_as_percent_of_the_mean_size": 21.0, "mean_absolute_difference_in_changes_between_members_as_percent_of_their_mean_size": 318.2}, "RPBE against r²SCAN": {"on_each_member's_sign": {"agree": 2, "disagree": 0}, "on_each_pair's_order": {"agree": 0, "disagree": 0, "too_close_to_tell": 1}, "mean_difference": -0.145, "mean_absolute_difference_as_percent_of_the_mean_size": 10.7, "mean_absolute_difference_in_changes_between_members_as_percent_of_their_mean_size": 63.6}}}, {"quantity": "activation energy of that mover's dilute flux in the easiest direction less the perfect crystal's, in eV (with the segregation energy counted)", "methods_and_checks": ["r²SCAN forms and saddles in the DFT code, from a learned potential's search, with the other methods as single points on those structures, scaled to their own lattices. They're at 0 K, with one defect in a small periodic cell. Each migration barrier counts from the lowest state in its own cell, so an interface that binds the mover can have a higher one than the crystal and still carry more. A migration barrier leaves out the cost of forming the defect. Antisites weren't sought beside a guest, while one of the host's own defects stands for any small group that was found with that atom less or more. Guests weren't tried inside the liner or cap. This sort missed its lab check, of activation energies along wires' interfaces. Differences between liners or caps were off by 0.39 eV, or 128% of their measured size. Real liners and caps are often amorphous, and ours are crystals. "], "members": [{"member": "coherent interface of C54 TiSi2(001) with O-terminated α-quartz SiO2(0001)", "r²SCAN": -2.5, "PBEsol": -3.13, "RPBE": -2.52}, {"member": "coincidence interface of C54 TiSi2(001) with Si-terminated 3C-SiC(111)", "note": "The clean interface already has Ti on a site of the crystal's Si (0.8 Å from the plane) and Si on a site of the crystal's Ti (1.4 Å from the plane). Sites here are named by their atoms in the clean cell. So a guest or vacancy in such an atom's place is really on the other sublattice, and its binding includes that antisite's removal, while the other element in its place restores the crystal's order.", "r²SCAN": -1.37, "PBEsol": -1.39, "RPBE": -1.29}], "agreement": {"margin": 0.05, "all methods": {"on_each_member's_sign": {"agree": 2, "disagree": 0}, "on_each_pair's_order": {"agree": 1, "disagree": 0}}, "PBEsol against r²SCAN": {"on_each_member's_sign": {"agree": 2, "disagree": 0}, "on_each_pair's_order": {"agree": 1, "disagree": 0}, "mean_difference": -0.325, "mean_absolute_difference_as_percent_of_the_mean_size": 16.8, "mean_absolute_difference_in_changes_between_members_as_percent_of_their_mean_size": 54.0}, "RPBE against r²SCAN": {"on_each_member's_sign": {"agree": 2, "disagree": 0}, "on_each_pair's_order": {"agree": 1, "disagree": 0}, "mean_difference": 0.03, "mean_absolute_difference_as_percent_of_the_mean_size": 2.6, "mean_absolute_difference_in_changes_between_members_as_percent_of_their_mean_size": 8.8}}}]}